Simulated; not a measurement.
{"series": "On HfF₄(100), one Hf atom takes one NH₃ after another", "what_changes": "their number", "about": "These values are gathered from the members' own records, and the series may have further members that aren't given here. A pair of members is compared in the methods that have both. The methods disagree on it if two put it in opposite orders, each by more than any stated margin, and it's otherwise too close to tell if one is within that margin. Signs are counted likewise. A percentage is null where the mean size is within the margin. Agreement between methods doesn't show that they're right.", "quantities": [{"quantity": "the energy to take up the last ligand, in eV", "methods_and_checks": ["A model of a step in thermal atomic layer etching. Materials and reagents are varied systematically, so this pair needn't be a known or workable etch. Each value is the energy of its equation's right side less the left, so a large positive one is a very unfavourable step. What isn't in square brackets is a gas. Each gas is the one written molecule, though some would condense or form dimers, as those of Al and Ga do strongly. Plane-wave PAW DFT, with no zero-point terms. Learned potentials proposed the structures, r²SCAN+rVV10 converged them, and any other method is a single point on those. RPBE has no dispersion term, so can put a state that dispersion binds, as it does a large adsorbed molecule, far too high. This sort of step hasn't been checked against measurements on surfaces. With two or more ligands on the atom, one search alone can miss a far lower form. "], "members": [{"member": "1", "note": "[surface] + NH₃ → [Hf with 1 NH₃].", "r²SCAN+rVV10": -1.73, "HSE06-D3(BJ)": -1.64, "rev-vdW-DF2": -1.52, "RPBE": -0.9, "ωB97M-V": -1.73}, {"member": "2", "note": "[Hf with 1 NH₃] + NH₃ → [Hf with 2 NH₃].", "r²SCAN+rVV10": -1.21, "HSE06-D3(BJ)": -1.06, "rev-vdW-DF2": -1.02, "RPBE": -0.35, "ωB97M-V": -1.17}], "agreement": {"margin": 0.03, "all methods but RPBE": {"on_each_member's_sign": {"agree": 2, "disagree": 0}, "on_each_pair's_order": {"agree": 1, "disagree": 0}}, "all methods": {"on_each_member's_sign": {"agree": 2, "disagree": 0}, "on_each_pair's_order": {"agree": 1, "disagree": 0}}, "HSE06-D3(BJ) against r²SCAN+rVV10": {"on_each_member's_sign": {"agree": 2, "disagree": 0}, "on_each_pair's_order": {"agree": 1, "disagree": 0}, "mean_difference": 0.12, "mean_absolute_difference_as_percent_of_the_mean_size": 8.2, "mean_absolute_difference_in_changes_between_members_as_percent_of_their_mean_size": 11.5}, "rev-vdW-DF2 against r²SCAN+rVV10": {"on_each_member's_sign": {"agree": 2, "disagree": 0}, "on_each_pair's_order": {"agree": 1, "disagree": 0}, "mean_difference": 0.2, "mean_absolute_difference_as_percent_of_the_mean_size": 13.6, "mean_absolute_difference_in_changes_between_members_as_percent_of_their_mean_size": 3.8}, "ωB97M-V against r²SCAN+rVV10": {"on_each_member's_sign": {"agree": 2, "disagree": 0}, "on_each_pair's_order": {"agree": 1, "disagree": 0}, "mean_difference": 0.02, "mean_absolute_difference_as_percent_of_the_mean_size": 1.4, "mean_absolute_difference_in_changes_between_members_as_percent_of_their_mean_size": 7.7}, "RPBE against r²SCAN+rVV10": {"on_each_member's_sign": {"agree": 2, "disagree": 0}, "on_each_pair's_order": {"agree": 1, "disagree": 0}, "mean_difference": 0.845, "mean_absolute_difference_as_percent_of_the_mean_size": 57.5, "mean_absolute_difference_in_changes_between_members_as_percent_of_their_mean_size": 5.8}}}, {"quantity": "the energy for the atom to leave with its ligands, in eV", "methods_and_checks": ["A model of a step in thermal atomic layer etching. Materials and reagents are varied systematically, so this pair needn't be a known or workable etch. Each value is the energy of its equation's right side less the left, so a large positive one is a very unfavourable step. What isn't in square brackets is a gas. Each gas is the one written molecule, though some would condense or form dimers, as those of Al and Ga do strongly. Plane-wave PAW DFT, with no zero-point terms. Learned potentials proposed the structures, r²SCAN+rVV10 converged them, and any other method is a single point on those. RPBE has no dispersion term, so can put a state that dispersion binds, as it does a large adsorbed molecule, far too high. This sort of step hasn't been checked against measurements on surfaces. With two or more ligands on the atom, one search alone can miss a far lower form. "], "members": [{"member": "1", "note": "[Hf with 1 NH₃] → [vacancy] + HfF₄(NH₃).", "r²SCAN+rVV10": 4.25, "HSE06-D3(BJ)": 3.81, "rev-vdW-DF2": 3.22, "RPBE": 0.96, "ωB97M-V": 4.3}, {"member": "2", "note": "[Hf with 2 NH₃] → [vacancy] + HfF₄(NH₃)₂.", "r²SCAN+rVV10": 4.54, "HSE06-D3(BJ)": 4.03, "rev-vdW-DF2": 3.46, "RPBE": 0.81, "ωB97M-V": 4.55}], "agreement": {"margin": 0.03, "all methods but RPBE": {"on_each_member's_sign": {"agree": 2, "disagree": 0}, "on_each_pair's_order": {"agree": 1, "disagree": 0}}, "all methods": {"on_each_member's_sign": {"agree": 2, "disagree": 0}, "on_each_pair's_order": {"agree": 0, "disagree": 1}}, "HSE06-D3(BJ) against r²SCAN+rVV10": {"on_each_member's_sign": {"agree": 2, "disagree": 0}, "on_each_pair's_order": {"agree": 1, "disagree": 0}, "mean_difference": -0.475, "mean_absolute_difference_as_percent_of_the_mean_size": 10.8, "mean_absolute_difference_in_changes_between_members_as_percent_of_their_mean_size": 24.1}, "rev-vdW-DF2 against r²SCAN+rVV10": {"on_each_member's_sign": {"agree": 2, "disagree": 0}, "on_each_pair's_order": {"agree": 1, "disagree": 0}, "mean_difference": -1.05, "mean_absolute_difference_as_percent_of_the_mean_size": 24.0, "mean_absolute_difference_in_changes_between_members_as_percent_of_their_mean_size": 17.2}, "ωB97M-V against r²SCAN+rVV10": {"on_each_member's_sign": {"agree": 2, "disagree": 0}, "on_each_pair's_order": {"agree": 1, "disagree": 0}, "mean_difference": 0.03, "mean_absolute_difference_as_percent_of_the_mean_size": 0.7, "mean_absolute_difference_in_changes_between_members_as_percent_of_their_mean_size": 13.8}, "RPBE against r²SCAN+rVV10": {"on_each_member's_sign": {"agree": 2, "disagree": 0}, "on_each_pair's_order": {"agree": 0, "disagree": 1}, "mean_difference": -3.51, "mean_absolute_difference_as_percent_of_the_mean_size": 79.9, "mean_absolute_difference_in_changes_between_members_as_percent_of_their_mean_size": 151.7}}}, {"quantity": "the energy of the whole removal from this site, in eV", "methods_and_checks": ["A model of a step in thermal atomic layer etching. Materials and reagents are varied systematically, so this pair needn't be a known or workable etch. Each value is the energy of its equation's right side less the left, so a large positive one is a very unfavourable step. What isn't in square brackets is a gas. Each gas is the one written molecule, though some would condense or form dimers, as those of Al and Ga do strongly. Plane-wave PAW DFT, with no zero-point terms. Learned potentials proposed the structures, r²SCAN+rVV10 converged them, and any other method is a single point on those. RPBE has no dispersion term, so can put a state that dispersion binds, as it does a large adsorbed molecule, far too high. This sort of step hasn't been checked against measurements on surfaces. With two or more ligands on the atom, one search alone can miss a far lower form. "], "members": [{"member": "1", "note": "[surface] + NH₃ → [vacancy] + HfF₄(NH₃).", "r²SCAN+rVV10": 2.52, "HSE06-D3(BJ)": 2.17, "rev-vdW-DF2": 1.7, "RPBE": 0.07, "ωB97M-V": 2.57}, {"member": "2", "note": "[surface] + 2 NH₃ → [vacancy] + HfF₄(NH₃)₂.", "r²SCAN+rVV10": 1.6, "HSE06-D3(BJ)": 1.33, "rev-vdW-DF2": 0.91, "RPBE": -0.44, "ωB97M-V": 1.66}], "agreement": {"margin": 0.03, "all methods but RPBE": {"on_each_member's_sign": {"agree": 2, "disagree": 0}, "on_each_pair's_order": {"agree": 1, "disagree": 0}}, "all methods": {"on_each_member's_sign": {"agree": 1, "disagree": 1}, "on_each_pair's_order": {"agree": 1, "disagree": 0}}, "HSE06-D3(BJ) against r²SCAN+rVV10": {"on_each_member's_sign": {"agree": 2, "disagree": 0}, "on_each_pair's_order": {"agree": 1, "disagree": 0}, "mean_difference": -0.31, "mean_absolute_difference_as_percent_of_the_mean_size": 15.0, "mean_absolute_difference_in_changes_between_members_as_percent_of_their_mean_size": 8.7}, "rev-vdW-DF2 against r²SCAN+rVV10": {"on_each_member's_sign": {"agree": 2, "disagree": 0}, "on_each_pair's_order": {"agree": 1, "disagree": 0}, "mean_difference": -0.755, "mean_absolute_difference_as_percent_of_the_mean_size": 36.7, "mean_absolute_difference_in_changes_between_members_as_percent_of_their_mean_size": 14.1}, "ωB97M-V against r²SCAN+rVV10": {"on_each_member's_sign": {"agree": 2, "disagree": 0}, "on_each_pair's_order": {"agree": 1, "disagree": 0}, "mean_difference": 0.055, "mean_absolute_difference_as_percent_of_the_mean_size": 2.7, "mean_absolute_difference_in_changes_between_members_as_percent_of_their_mean_size": 1.1}, "RPBE against r²SCAN+rVV10": {"on_each_member's_sign": {"agree": 1, "disagree": 1}, "on_each_pair's_order": {"agree": 1, "disagree": 0}, "mean_difference": -2.25, "mean_absolute_difference_as_percent_of_the_mean_size": 109.0, "mean_absolute_difference_in_changes_between_members_as_percent_of_their_mean_size": 44.6}}}, {"quantity": "the energy of the whole removal from the bulk crystal, in eV", "methods_and_checks": ["A model of a step in thermal atomic layer etching. Materials and reagents are varied systematically, so this pair needn't be a known or workable etch. Each value is the energy of its equation's right side less the left, so a large positive one is a very unfavourable step. What isn't in square brackets is a gas. Each gas is the one written molecule, though some would condense or form dimers, as those of Al and Ga do strongly. Plane-wave PAW DFT, with no zero-point terms. Learned potentials proposed the structures, r²SCAN+rVV10 converged them, and any other method is a single point on those. RPBE has no dispersion term, so can put a state that dispersion binds, as it does a large adsorbed molecule, far too high. This sort of step hasn't been checked against measurements on surfaces. With two or more ligands on the atom, one search alone can miss a far lower form. "], "members": [{"member": "1", "note": "[Hf's share of the crystal] + NH₃ → HfF₄(NH₃).", "r²SCAN+rVV10": 1.6, "HSE06-D3(BJ)": 1.32, "rev-vdW-DF2": 0.99, "RPBE": -0.25, "ωB97M-V": 1.66}, {"member": "2", "note": "[Hf's share of the crystal] + 2 NH₃ → HfF₄(NH₃)₂.", "r²SCAN+rVV10": 0.68, "HSE06-D3(BJ)": 0.48, "rev-vdW-DF2": 0.2, "RPBE": -0.76, "ωB97M-V": 0.75}], "agreement": {"margin": 0.03, "all methods but RPBE": {"on_each_member's_sign": {"agree": 2, "disagree": 0}, "on_each_pair's_order": {"agree": 1, "disagree": 0}}, "all methods": {"on_each_member's_sign": {"agree": 0, "disagree": 2}, "on_each_pair's_order": {"agree": 1, "disagree": 0}}, "HSE06-D3(BJ) against r²SCAN+rVV10": {"on_each_member's_sign": {"agree": 2, "disagree": 0}, "on_each_pair's_order": {"agree": 1, "disagree": 0}, "mean_difference": -0.24, "mean_absolute_difference_as_percent_of_the_mean_size": 21.1, "mean_absolute_difference_in_changes_between_members_as_percent_of_their_mean_size": 8.7}, "rev-vdW-DF2 against r²SCAN+rVV10": {"on_each_member's_sign": {"agree": 2, "disagree": 0}, "on_each_pair's_order": {"agree": 1, "disagree": 0}, "mean_difference": -0.545, "mean_absolute_difference_as_percent_of_the_mean_size": 47.8, "mean_absolute_difference_in_changes_between_members_as_percent_of_their_mean_size": 14.1}, "ωB97M-V against r²SCAN+rVV10": {"on_each_member's_sign": {"agree": 2, "disagree": 0}, "on_each_pair's_order": {"agree": 1, "disagree": 0}, "mean_difference": 0.065, "mean_absolute_difference_as_percent_of_the_mean_size": 5.7, "mean_absolute_difference_in_changes_between_members_as_percent_of_their_mean_size": 1.1}, "RPBE against r²SCAN+rVV10": {"on_each_member's_sign": {"agree": 0, "disagree": 2}, "on_each_pair's_order": {"agree": 1, "disagree": 0}, "mean_difference": -1.65, "mean_absolute_difference_as_percent_of_the_mean_size": 144.3, "mean_absolute_difference_in_changes_between_members_as_percent_of_their_mean_size": 44.6}}}]}